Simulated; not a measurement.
{"material": "P6₃/mmc PtSb(10-11) on P6₁ In₂Se₃(10-10)", "family": "metals on semiconductors and insulators", "design": {"substrate": "In2Se3", "film": "PtSb", "fit": 1}, "method": "One abrupt interface between two stoichiometric slabs in vacuum, at 0 K, with the film strained to the substrate. Indices are on the axes of each space group's standard setting. Each crystal was relaxed beforehand in r²SCAN+rVV10 in VASP. The learned potential PET-MAD ranked its faces and endings, and with D3 chose the arrangement, and but for magnetic metals and some other magnets set the film's thinning and inner displacements and each slab's far face, which DFT holds as they are. r²SCAN+rVV10 in our DFT code (PAW, 480 eV, dipole correction) relaxed up to 6 Å on each side of the interface, and the same atoms of each slab alone, for up to three pairs of endings. The values are those of the pair with the highest work of separation less the cost of its two cuts, which is the potential's less what the bare slabs gain in DFT. Band edges are those of the unstrained bulk crystals in HSE06, plus any spin–orbit shift from r²SCAN in VASP, lined up by the atoms' potentials in each slab's middle, and followed to the interface along any field there.", "check_against_measurements": {"summary": "The barriers were compared with published measurements on 249 pairs, whatever face was measured and with a pair's two barriers related by its measured gap, and were 0.45 eV off for electrons and 0.53 for holes (root mean square), with the largest misses on wide gaps. Their differences between two substrates under one metal beat predicting none, though for electrons only narrowly without the gaps of over 5 eV, but those between two metals on one substrate didn't: they were 0.44 eV off against 0.38, though 70% of those measured at 0.2 eV or more had the right sign. The works were compared with those of 62 pairs, mostly from liquid drops on ceramics or glass and then raised by 28% (the median by which the solid metals' calculated surface energies exceed their liquids' measured surface tensions), and were 0.76 J/m² too high on average, most of all on nitrides, SiC and diamond, and their differences were worse than predicting none (1.04 against 0.54 J/m²). The dipole is unchecked. Where two metals' barriers were calculated to differ by 0.65 eV or more, the measured difference was typically a third of that, so a ranking of metals is the calculation's, and may not hold in real contacts. The 25 electron barriers that were calculated at 0.6 eV or less, with 1.5 eV or more for holes, were 0.5 eV too low on average. About a fifth of the library was added after this comparison: most of its magnets, ordered alloys and semimetals, every crystal of over 24 atoms, and those with Pr, Nd or a noble gas. Eleven electron barriers with those metals, seven of them Cr's, were then 0.77 eV off, or 0.43 without Cr on BN, which was 2.2 eV too low. Three more were stopped unfinished.", "properties": {"electron barrier": {"bar": "missed, with an error in a change of substrate of 0.63 eV, against a bar of 0.40 and 1.31 for predicting no change", "least_change_taken_as_resolved": "0.65 eV"}, "hole barrier": {"bar": "missed, with an error in a change of substrate of 0.80 eV, against a bar of 0.40 and 1.71 for predicting no change", "least_change_taken_as_resolved": "0.8 eV"}}, "failed": {"a barrier's change between two metals on one substrate": "an error of 0.44 eV, against a bar of 0.40 and 0.38 for predicting no change", "work of separation": "an error in a change of 1.04 J/m², against a bar of 0.45 and 0.54 for predicting no change"}}, "known_limit": "Against measurements of liquid metals on crystals with a gap, this method's works of separation did worse than predicting no change. They are those of ideal, clean faces, and can be many times the measured ones, above all on diamond, SiC and nitrides.", "warnings": ["Only those faces of In₂Se₃ that have small cells were tried, so it may have one of lower energy.", "Nothing tests how far the two crystals would react in time, or whether this interface could be grown. Other faces, endings or oxygen contents can give very different values."], "caution": "Some of these results are doubtful; see the notes after them.", "substrate": {"formula": "In2Se3", "space_group": "P6_1", "lattice_lengths_A": [7.203, 7.203, 19.316], "face": "(10-10)", "cells_in_the_ending": 1, "outer_planes_before_relaxing": "In₂Se₄, In₂Se₂ at 0.4 Å, Se₃ at 2.0 Å, In₄Se at 2.3 Å", "on_the_relaxed_bare_face": "each element's outermost atom lies at a depth of 0.0 Å for Se and 0.9 Å for In", "hse06_gap_eV": 1.86, "r2scan_rvv10_gap_without_spin_orbit_coupling_eV": 1.48, "spin_orbit_coupling_included": true, "bare_ionisation_energy_eV": 6.31, "bare_electron_affinity_eV": 4.45}, "film": {"formula": "PtSb", "space_group": "P6_3/mmc", "lattice_lengths_A": [4.16, 4.16, 5.52], "face": "(10-11)", "cells_in_the_ending": 1, "outer_planes_before_relaxing": "Pt, PtSb at 1.4 Å, Sb at 1.8 Å", "on_the_relaxed_bare_face": "each element's outermost atom lies at a depth of 0.0 Å for Pt and 0.4 Å for Sb", "note": "The lattice lengths are the unstrained crystal's, and the bare levels the strained film's.", "bare_work_function_eV": 5.01}, "fit": "5 cells of PtSb(10-11) on 1 of In₂Se₃(10-10), with [2-1-1-3] along [1-210], in 139.1 Å² and 200 atoms; the film is strained by +4.6% and −3.0% in the plane and −1.1% along its normal", "values": {"electron_barrier_eV": 0.71, "hole_barrier_eV": 1.16, "work_of_separation_J_per_m2": 1.03, "shortest_distance_across_A": 2.51, "interface_dipole_eV": -0.15}, "standard_errors": {}, "definitions": {"electron_barrier_eV": "The substrate's conduction edge less the Fermi level.", "hole_barrier_eV": "The Fermi level less the substrate's valence edge.", "work_of_separation_J_per_m2": "The energy to part the interface into two relaxed slabs, with the film still strained.", "shortest_distance_across_A": "The shortest distance between an atom of the substrate and one of the film.", "interface_dipole_eV": "How far joining raises the film's levels against the substrate's, from where a common vacuum level puts them."}, "search": ["the learned potential PET-MAD, with D3's dispersion, relaxed 128 placings of 4 pairs of endings, and has a work of separation of 1.08 J/m² for this one", "In₂Se₃ ends, before relaxing and in one cell of its face, in In₂Se₄, In₂Se₂ at 0.4 Å, Se₃ at 2.0 Å, In₄Se at 2.3 Å", "PtSb ends, before relaxing and in one cell of its face, in Pt, PtSb at 1.4 Å, Sb at 1.8 Å"], "other_endings": ["in the same DFT with In₂Se₃ ending in Se₂, In₂Se at 0.5 Å, In₂Se₂ at 2.3 Å, In₂Se₄ at 2.6 Å (the cut goes through a plane of Se₃, and leaves it partly filled, with Se₂), which ranks 0.29 J/m² behind: electron barrier 0.75 eV, hole barrier 1.11 eV, dipole +0.21 eV and work of separation 0.76 J/m², with a bare ionisation energy of 5.91 eV for In₂Se₃ and Pt–Se nearest across (its joined cell's furthest atom, of Se, moved 1.08 Å)", "in the same DFT with PtSb ending in PtSb, Sb at 0.5 Å, Pt at 1.8 Å, which ranks 0.35 J/m² behind: electron barrier 0.60 eV, hole barrier 1.26 eV, dipole −0.33 eV and work of separation 0.67 J/m², with a bare work function of 4.72 eV for PtSb and Pt–Se nearest across (its joined cell's furthest atom, of In, moved 0.61 Å)"], "bonding": "shortest distance across 2.51 Å (Pt–Se, the film's atom first); contacts within 1.17 times their covalent radii and 0.7 Å of both atoms' shortest: Pt–Se 5.0 per nm² at 2.51–2.61 Å, Pt–In 4.3 per nm² at 2.60–2.83 Å, Sb–Se 0.7 per nm² at 2.86 Å", "structure": {"cell_A": [[7.203, 0.0, 0.0], [0.0, 19.316, 0.0], [0.0, 0.0, 50.4]], "symbols": "Se Se Se In Se In In In Se Se Se Se Se In In In In Se Se Se Se Se In In In Se In Se Se Se Se Se Se In Se In In In Se Se Se Se Se In In In In Se Se Se Se Se In In In Se In Se Se Se Se Se Se In Se In In In Se Se Se Se Se In In In In Se Se Se Se Se In In In Se In Se Se Se Se Se Se In Se In In In Se Se Se Se Se In In In In Se Se Se Se Se In In In Se In Se Se Se Sb Pt Sb Pt Sb Pt Sb Pt Sb Pt Sb Pt Sb Pt Sb Pt Sb Pt Sb Pt Sb Pt Sb Pt Sb Pt Sb Pt Sb Pt Sb Pt Sb Pt Sb Pt Sb Pt Sb Pt Sb Pt Sb Pt Sb Pt Sb Pt Sb Pt Sb Pt Sb Pt Sb Pt Sb Pt Sb Pt Sb Pt Sb Pt Sb Pt Sb Pt Sb Pt Sb Pt Sb Pt Sb Pt Sb Pt Sb Pt", "substrate_atoms": 120, "positions_from_the_learned_potential_A": [[2.48, 18.68, 7.81], [4.63, 10.37, 7.67], [2.42, 6.29, 7.68], [2.98, 3.97, 8.33], [5.3, 15.63, 7.97], [4.66, 0.6, 8.41], [4.36, 12.81, 8.39], [2.75, 16.02, 8.5], [5.07, 2.86, 7.41], [2.02, 13.69, 7.81], [5.8, 6.84, 9.58], [1.23, 9.59, 9.76], [1.25, 2.77, 9.82], [1.19, 6.95, 9.84], [5.76, 9.68, 9.84], [1.43, 19.25, 10.21], [6.25, 16.29, 10.22], [6.12, 12.7, 10.34], [5.99, 19.05, 10.37], [1.54, 16.51, 10.79], [5.13, 3.63, 11.78], [2.16, 12.81, 11.95], [4.76, 6.54, 11.95], [2.56, 3.28, 12.06], [2.27, 10.16, 12.07], [2.17, 6.09, 12.1], [4.66, 13.39, 12.27], [4.6, 16.05, 12.21], [2.92, 0.42, 12.29], [4.71, 9.37, 12.27], [6.08, 18.99, 14.04], [0.73, 10.05, 14.15], [6.27, 6.39, 14.16], [6.08, 3.75, 14.18], [1.41, 15.77, 14.21], [1.29, 0.53, 14.28], [1.05, 12.89, 14.36], [6.03, 16.11, 14.43], [1.4, 3.17, 14.43], [5.69, 13.27, 14.6], [2.24, 6.83, 15.86], [4.87, 9.61, 16.05], [4.67, 2.9, 16.15], [4.79, 6.97, 16.22], [2.23, 9.67, 16.25], [4.98, 0.01, 16.39], [2.41, 16.63, 16.41], [2.53, 12.55, 16.48], [2.33, 19.27, 16.59], [4.96, 16.49, 16.77], [1.51, 3.61, 18.03], [5.8, 12.83, 18.2], [1.17, 6.45, 18.21], [6.15, 3.23, 18.28], [5.92, 10.19, 18.36], [5.79, 6.12, 18.43], [1.12, 13.41, 18.45], [0.93, 16.05, 18.47], [6.48, 0.39, 18.49], [1.12, 9.34, 18.6], [2.48, 18.99, 20.28], [4.33, 10.05, 20.39], [2.67, 6.39, 20.4], [2.48, 3.75, 20.42], [5.01, 15.77, 20.44], [4.89, 0.53, 20.52], [4.65, 12.89, 20.59], [2.43, 16.11, 20.66], [5.0, 3.17, 20.67], [2.09, 13.27, 20.84], [5.84, 6.83, 22.1], [1.27, 9.61, 22.29], [1.07, 2.9, 22.39], [1.19, 6.97, 22.46], [5.83, 9.67, 22.49], [1.38, 0.01, 22.63], [6.01, 16.63, 22.65], [6.14, 12.55, 22.72], [5.93, 19.27, 22.83], [1.36, 16.49, 23.01], [5.12, 3.61, 24.27], [2.2, 12.83, 24.44], [4.77, 6.45, 24.45], [2.55, 3.23, 24.52], [2.31, 10.19, 24.59], [2.19, 6.12, 24.67], [4.72, 13.41, 24.69], [4.53, 16.05, 24.71], [2.87, 0.39, 24.72], [4.73, 9.34, 24.83], [6.12, 18.96, 26.53], [0.66, 10.11, 26.55], [6.25, 6.34, 26.63], [6.08, 3.7, 26.68], [1.35, 15.86, 26.57], [1.3, 0.56, 26.76], [1.09, 13.05, 26.83], [5.97, 16.05, 26.94], [1.41, 3.18, 26.93], [5.72, 13.25, 27.09], [2.11, 6.79, 28.14], [4.89, 9.58, 28.34], [4.73, 2.79, 28.71], [4.64, 6.95, 28.55], [2.26, 9.7, 28.5], [5.07, 19.28, 28.89], [2.2, 16.77, 28.83], [2.65, 12.53, 28.85], [2.43, 0.04, 29.07], [4.73, 16.41, 29.23], [1.44, 3.5, 30.94], [6.17, 12.59, 30.84], [1.15, 6.8, 30.53], [5.89, 3.42, 30.96], [5.09, 10.23, 30.85], [5.72, 6.2, 30.77], [2.3, 13.8, 31.09], [0.49, 15.67, 30.47], [6.92, 19.18, 30.78], [1.18, 9.46, 30.9], [6.86, 4.01, 42.99], [5.89, 6.53, 42.53], [3.57, 5.18, 42.53], [1.08, 5.76, 41.24], [5.89, 6.46, 39.95], [3.39, 5.09, 39.79], [0.87, 3.7, 39.53], [5.65, 4.4, 38.25], [3.2, 5.06, 37.05], [0.71, 3.69, 36.82], [6.85, 6.19, 36.54], [4.42, 6.87, 35.39], [0.45, 3.68, 34.17], [6.62, 6.2, 33.86], [4.16, 4.91, 33.52], [1.77, 5.38, 32.6], [5.42, 0.15, 42.99], [4.45, 2.67, 42.53], [2.13, 1.31, 42.53], [6.85, 1.9, 41.24], [4.45, 2.6, 39.95], [1.95, 1.22, 39.79], [6.63, 19.15, 39.53], [4.21, 0.54, 38.25], [1.79, 1.24, 37.04], [6.49, 19.21, 36.74], [5.39, 2.35, 36.44], [2.98, 3.01, 35.27], [6.3, 19.23, 34.01], [5.11, 2.5, 33.54], [2.78, 1.01, 33.39], [0.32, 1.7, 32.45], [3.98, 15.6, 42.99], [3.01, 18.12, 42.53], [0.69, 16.77, 42.53], [5.4, 17.35, 41.24], [3.01, 18.05, 39.95], [0.51, 16.68, 39.79], [5.19, 15.29, 39.53], [2.77, 15.99, 38.25], [0.34, 16.74, 37.06], [5.06, 15.35, 36.72], [4.0, 17.8, 36.51], [1.61, 18.5, 35.33], [5.2, 15.55, 33.87], [3.9, 17.89, 33.81], [1.57, 16.43, 33.61], [6.64, 17.2, 32.33], [2.54, 11.74, 42.99], [1.57, 14.26, 42.53], [6.45, 12.9, 42.53], [3.96, 13.48, 41.24], [1.57, 14.19, 39.95], [6.28, 12.81, 39.79], [3.75, 11.42, 39.53], [1.33, 12.13, 38.25], [6.09, 12.84, 37.04], [3.57, 11.43, 36.8], [2.62, 13.94, 36.46], [0.18, 14.68, 35.37], [3.35, 11.45, 34.09], [2.19, 13.81, 33.74], [7.0, 12.53, 33.6], [4.61, 13.35, 32.6], [1.1, 7.88, 42.99], [0.13, 10.39, 42.53], [5.01, 9.04, 42.53], [2.52, 9.62, 41.24], [0.13, 10.33, 39.95], [4.84, 8.95, 39.79], [2.31, 7.56, 39.53], [7.09, 8.26, 38.25], [4.62, 8.95, 37.07], [2.12, 7.54, 36.78], [1.09, 10.06, 36.53], [5.85, 10.73, 35.35], [1.95, 7.54, 34.08], [0.89, 10.05, 33.88], [5.53, 8.68, 33.61], [3.21, 9.38, 32.48]], "relaxed_positions_A": [[2.48, 18.68, 7.81], [4.63, 10.37, 7.67], [2.42, 6.29, 7.68], [2.98, 3.97, 8.33], [5.3, 15.63, 7.97], [4.66, 0.6, 8.41], [4.36, 12.81, 8.39], [2.75, 16.02, 8.5], [5.07, 2.86, 7.41], [2.02, 13.69, 7.81], [5.8, 6.84, 9.58], [1.23, 9.59, 9.76], [1.25, 2.77, 9.82], [1.19, 6.95, 9.84], [5.76, 9.68, 9.84], [1.43, 19.25, 10.21], [6.25, 16.29, 10.22], [6.12, 12.7, 10.34], [5.99, 19.05, 10.37], [1.54, 16.51, 10.79], [5.13, 3.63, 11.78], [2.16, 12.81, 11.95], [4.76, 6.54, 11.95], [2.56, 3.28, 12.06], [2.27, 10.16, 12.07], [2.17, 6.09, 12.1], [4.66, 13.39, 12.27], [4.6, 16.05, 12.21], [2.92, 0.42, 12.29], [4.71, 9.37, 12.27], [6.08, 18.99, 14.04], [0.73, 10.05, 14.15], [6.27, 6.39, 14.16], [6.08, 3.75, 14.18], [1.41, 15.77, 14.21], [1.29, 0.53, 14.28], [1.05, 12.89, 14.36], [6.03, 16.11, 14.43], [1.4, 3.17, 14.43], [5.69, 13.27, 14.6], [2.24, 6.83, 15.86], [4.87, 9.61, 16.05], [4.67, 2.9, 16.15], [4.79, 6.97, 16.22], [2.23, 9.67, 16.25], [4.98, 0.01, 16.39], [2.41, 16.63, 16.41], [2.53, 12.55, 16.48], [2.33, 19.27, 16.59], [4.96, 16.49, 16.77], [1.51, 3.61, 18.03], [5.8, 12.83, 18.2], [1.17, 6.45, 18.21], [6.15, 3.23, 18.28], [5.92, 10.19, 18.36], [5.79, 6.12, 18.43], [1.12, 13.41, 18.45], [0.93, 16.05, 18.47], [6.48, 0.39, 18.49], [1.12, 9.34, 18.6], [2.48, 18.99, 20.28], [4.33, 10.05, 20.39], [2.67, 6.39, 20.4], [2.48, 3.75, 20.42], [5.01, 15.77, 20.44], [4.89, 0.53, 20.52], [4.65, 12.89, 20.59], [2.43, 16.11, 20.66], [5.0, 3.17, 20.67], [2.09, 13.27, 20.84], [5.84, 6.83, 22.1], [1.27, 9.61, 22.29], [1.07, 2.9, 22.39], [1.19, 6.97, 22.46], [5.83, 9.67, 22.49], [1.38, 0.01, 22.63], [6.01, 16.63, 22.65], [6.14, 12.55, 22.72], [5.93, 19.27, 22.83], [1.36, 16.49, 23.01], [5.12, 3.61, 24.27], [2.2, 12.83, 24.44], [4.77, 6.45, 24.45], [2.55, 3.23, 24.52], [2.31, 10.19, 24.59], [2.19, 6.12, 24.67], [4.72, 13.41, 24.69], [4.53, 16.05, 24.71], [2.87, 0.39, 24.72], [4.73, 9.34, 24.83], [6.12, 18.96, 26.51], [0.65, 10.09, 26.55], [6.23, 6.36, 26.64], [6.07, 3.72, 26.68], [1.35, 15.86, 26.54], [1.3, 0.56, 26.77], [1.1, 13.05, 26.84], [5.97, 16.05, 26.93], [1.4, 3.18, 26.92], [5.72, 13.24, 27.09], [2.12, 6.76, 28.17], [4.87, 9.6, 28.36], [4.73, 2.8, 28.7], [4.64, 6.97, 28.6], [2.24, 9.66, 28.5], [5.06, 19.28, 28.86], [2.25, 16.76, 28.79], [2.65, 12.54, 28.87], [2.44, 0.03, 29.07], [4.76, 16.39, 29.22], [1.42, 3.48, 30.93], [6.19, 12.65, 30.85], [1.16, 6.82, 30.58], [5.88, 3.39, 30.96], [4.96, 10.39, 30.85], [5.75, 6.16, 30.78], [2.27, 13.78, 31.12], [0.53, 15.68, 30.41], [6.92, 19.24, 30.7], [1.17, 9.47, 30.89], [6.86, 4.02, 43.03], [5.89, 6.54, 42.56], [3.57, 5.19, 42.57], [1.09, 5.77, 41.28], [5.9, 6.47, 39.99], [3.4, 5.1, 39.83], [0.87, 3.71, 39.56], [5.65, 4.41, 38.29], [3.17, 5.07, 37.09], [0.7, 3.69, 36.85], [6.85, 6.2, 36.54], [4.43, 6.88, 35.45], [0.44, 3.66, 34.2], [6.6, 6.18, 33.86], [4.13, 4.89, 33.56], [1.76, 5.33, 32.62], [5.42, 0.16, 43.03], [4.45, 2.68, 42.56], [2.13, 1.32, 42.57], [6.85, 1.91, 41.28], [4.46, 2.61, 39.99], [1.96, 1.23, 39.83], [6.63, 19.16, 39.56], [4.21, 0.55, 38.29], [1.78, 1.25, 37.08], [6.43, 19.21, 36.69], [5.38, 2.35, 36.46], [3.01, 2.99, 35.32], [6.31, 19.18, 33.95], [5.11, 2.5, 33.48], [2.81, 0.99, 33.4], [0.36, 1.69, 32.47], [3.98, 15.61, 43.03], [3.01, 18.13, 42.56], [0.69, 16.78, 42.57], [5.41, 17.36, 41.28], [3.01, 18.06, 39.99], [0.52, 16.69, 39.83], [5.19, 15.3, 39.56], [2.77, 16.0, 38.29], [0.3, 16.74, 37.09], [5.04, 15.38, 36.76], [3.99, 17.81, 36.55], [1.59, 18.48, 35.42], [5.33, 15.64, 33.72], [3.92, 17.89, 33.92], [1.62, 16.41, 33.69], [6.88, 17.24, 32.23], [2.54, 11.75, 43.03], [1.57, 14.27, 42.56], [6.45, 12.91, 42.57], [3.97, 13.5, 41.28], [1.57, 14.2, 39.99], [6.28, 12.82, 39.83], [3.75, 11.43, 39.56], [1.33, 12.14, 38.29], [6.1, 12.87, 37.05], [3.52, 11.43, 36.82], [2.62, 13.95, 36.46], [0.15, 14.7, 35.39], [3.35, 11.41, 34.09], [2.18, 13.79, 33.78], [7.01, 12.52, 33.59], [4.58, 13.35, 32.65], [1.1, 7.89, 43.03], [0.13, 10.4, 42.56], [5.01, 9.05, 42.57], [2.53, 9.63, 41.28], [0.13, 10.34, 39.99], [4.84, 8.96, 39.83], [2.31, 7.57, 39.56], [7.09, 8.27, 38.29], [4.62, 8.97, 37.11], [2.06, 7.54, 36.74], [1.05, 10.06, 36.54], [5.79, 10.73, 35.39], [1.95, 7.51, 34.05], [0.85, 10.02, 33.89], [5.53, 8.66, 33.63], [3.23, 9.32, 32.49]], "largest_force_eV_per_A": 0.074}, "notes_on_the_results": {"warnings": ["The joined cell has rearranged, moving an atom of In in In₂Se₃ by 1.2 Å, and another search could end elsewhere.", "The crystals have begun to react or mix, and the values include that. These atoms have lost at least half of their shortest bonds to their own crystal, and are bonded to the other: 2 Se of In₂Se₃ (from In to Pt)."]}, "run_times": ["structure search with the learned potential PET-MAD and D3 (200 atoms): 1,677 s on 16 vCPUs (AMD EPYC).", "r²SCAN+rVV10 potentials and edges of a bulk crystal in our DFT code (30 atoms): 32 s on 16 vCPUs (AMD EPYC).", "HSE06 band edges of a bulk crystal in our DFT code (30 atoms): 81 s on 60 vCPUs (Intel Xeon).", "r²SCAN+rVV10 relaxation of a slab in our DFT code, 7 runs (80 to 200 atoms): 115 to 1,267 s each on 16 vCPUs (AMD EPYC).", "r²SCAN+rVV10 single point of a slab in our DFT code, 3 runs (200 atoms): 367 to 463 s each on 60 vCPUs (AMD EPYC, Intel Xeon).", "r²SCAN+rVV10 single point of a slab in our DFT code, 4 runs (80 to 120 atoms): 135 to 414 s each on 16 vCPUs (AMD EPYC, Intel Xeon)."]}